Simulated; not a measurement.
{"material": "P4₂/mnm SnO₂(100) on R-3c AlF₃(01-12)", "family": "junctions of semiconductors and insulators", "design": {"substrate": "AlF3", "film": "SnO2", "fit": 1}, "method": "One abrupt interface between two stoichiometric slabs in vacuum, at 0 K, with the film strained to the substrate. Each crystal was relaxed beforehand in r²SCAN+rVV10 in VASP. The learned potential PET-MAD ranked its faces and endings, and with D3 chose the arrangement, and but for a ferromagnet set the film's thinning and inner displacements and each slab's far face, which DFT holds as they are. r²SCAN+rVV10 in our DFT code (PAW, 480 eV, dipole correction) relaxed up to 6 Å on each side of the interface, and the same atoms of each slab alone, for up to three pairs of endings. The values are those of the pair with the highest work of separation less what its two cuts cost in the potential. Band edges are those of the unstrained bulk crystals in HSE06, plus any spin–orbit shift from r²SCAN in VASP, lined up by the atoms' potentials in each slab's middle, and followed to the interface along any field there.", "check_against_measurements": {"summary": "The valence offsets were compared with published measurements on 103 pairs, whatever face was measured, and the conduction offsets on 40, many of them derived from measured gaps. They were 0.91 and 0.93 eV off (root mean square). Half of the valence offsets were within 0.38 eV, but 19 missed by over 1 eV, and the worst by 3.9 eV. Sorted afterwards, those with a face that is said to be made neutral by a partly filled plane, or with a warning of a field, did no better than predicting no change, and those with a gap of over 6 eV were about 1.2 eV off. The work and the dipole are unchecked. About a fifth of the library was added after this comparison: most of its magnets, ordered alloys and semimetals, every crystal of over 24 atoms, and those with Pr, Nd or a noble gas.", "properties": {"valence offset": {"bar": "missed, with a mean error in a change of 0.92 eV, against a bar of 0.35 and 1.76 for predicting no change", "least_change_taken_as_resolved": "0.95 eV"}, "conduction offset": {"bar": "missed, with a mean error in a change of 0.70 eV, against a bar of 0.35 and 1.42 for predicting no change", "least_change_taken_as_resolved": "0.95 eV"}}}, "known_limit": "An outer plane is only partly filled on AlF₃(01-12) (which keeps F of a plane of F₂). Such a face's bare levels may be far from a real surface's, and so may the line-up where the crystals hardly bond. The comparison with measurements didn't count these among its partly filled polar planes. Our DFT code often warns that a k-mesh, which is shifted off Γ, lacks the crystal's symmetry. For 107 bulk crystals with that warning, the HSE06 gaps were within 0.1 eV of VASP's. Its effect on the slabs is untested.", "warnings": ["Nothing tests whether the two crystals would react, or whether this interface could be grown. Other faces, endings or oxygen contents can give very different values."], "substrate": {"formula": "AlF3", "space_group": "R-3c", "lattice_lengths_A": [4.795, 4.795, 12.48], "face": "(01-12)", "cells_in_the_ending": 1, "outer_planes_before_relaxing": "F, F₂ at 1.4 Å, Al₂ at 1.7 Å, F₂ at 2.1 Å", "hse06_gap_eV": 10.75, "spin_orbit_coupling_included": false, "bare_ionisation_energy_eV": 13.54, "bare_electron_affinity_eV": 2.79}, "film": {"formula": "SnO2", "space_group": "P4_2/mnm", "lattice_lengths_A": [4.752, 4.752, 3.205], "face": "(100)", "cells_in_the_ending": 1, "outer_planes_before_relaxing": "O, Sn at 0.9 Å, O at 1.8 Å, O at 2.4 Å", "hse06_gap_eV": 2.85, "spin_orbit_coupling_included": true, "bare_ionisation_energy_eV": 9.14, "bare_electron_affinity_eV": 6.29}, "fit": "3 cells of SnO₂(100) on 2 of AlF₃(01-12), with [010] along [2-1-10], in 47.9 Å² and 168 atoms; the film is strained by +4.0% and +0.9% in the plane and −2.8% along its normal", "values": {"valence_offset_eV": 2.14, "conduction_offset_eV": -5.75, "work_of_separation_J_per_m2": 1.41, "shortest_distance_across_A": 1.93, "interface_dipole_eV": -2.25, "alignment": "straddling (type I), with the lower conduction edge in SnO₂ and the higher valence edge in SnO₂"}, "standard_errors": {}, "definitions": {"valence_offset_eV": "The film's valence edge less the substrate's.", "conduction_offset_eV": "The film's conduction edge less the substrate's.", "work_of_separation_J_per_m2": "The energy to part the interface into two relaxed slabs, with the film still strained.", "shortest_distance_across_A": "The shortest distance between an atom of the substrate and one of the film.", "interface_dipole_eV": "How far joining raises the film's levels against the substrate's, from where a common vacuum level puts them."}, "search": ["the learned potential PET-MAD, with D3's dispersion, relaxed 32 placings, and has a work of separation of 1.36 J/m² for this one", "AlF₃ ends, before relaxing and in one cell of its face, in F, F₂ at 1.4 Å, Al₂ at 1.7 Å, F₂ at 2.1 Å", "SnO₂ ends, before relaxing and in one cell of its face, in O, Sn at 0.9 Å, O at 1.8 Å, O at 2.4 Å"], "other_endings": [], "bonding": "shortest distance across 1.93 Å (O–Al, the film's atom first); contacts within 1.17 times their covalent radii and 0.7 Å of both atoms' shortest: O–Al 4.2 per nm² at 1.93 Å, Sn–F 4.2 per nm² at 2.01–2.10 Å", "structure": {"cell_A": [[4.795, 0.0, 0.0], [0.0, 9.994, 0.0], [0.0, 0.0, 53.76]], "symbols": "F F F Al Al F F F F F F Al Al F F F F F F Al Al F F F F F F Al Al F F F F F F Al Al F F F F F F Al Al F F F F F F Al Al F F F F F F Al Al F F F F F F Al Al F F F F F F Al Al F F F F F F Al Al F F F F F F Al Al F F F O Sn O O Sn O O Sn O O Sn O O Sn O O Sn O O Sn O O Sn O O Sn O O Sn O O Sn O O Sn O O Sn O O Sn O O Sn O O Sn O O Sn O O Sn O O Sn O O Sn O O Sn O O Sn O O Sn O O Sn O", "substrate_atoms": 96, "positions_from_the_learned_potential_A": [[4.31, 1.12, 7.14], [1.52, 2.05, 8.52], [1.11, 4.5, 8.46], [0.03, 0.99, 8.72], [2.39, 3.46, 9.07], [3.43, 4.88, 9.18], [3.85, 2.48, 9.23], [1.85, 3.39, 10.71], [0.47, 0.88, 10.57], [3.83, 4.3, 12.01], [3.35, 1.81, 12.01], [2.4, 3.29, 12.41], [0.01, 0.79, 12.33], [0.96, 2.27, 12.73], [1.44, 4.77, 12.73], [4.31, 0.69, 14.11], [2.88, 3.19, 14.11], [1.44, 1.61, 15.49], [0.96, 4.11, 15.49], [4.8, 0.59, 15.84], [2.4, 3.09, 15.84], [3.35, 4.57, 16.19], [3.84, 2.07, 16.19], [1.91, 2.99, 17.57], [0.48, 0.49, 17.57], [3.84, 3.91, 18.95], [3.35, 1.41, 18.95], [2.4, 2.89, 19.3], [4.8, 0.4, 19.3], [0.96, 1.88, 19.64], [1.44, 4.38, 19.64], [4.31, 0.3, 21.02], [2.88, 2.8, 21.02], [1.44, 1.22, 22.46], [0.93, 3.7, 22.45], [4.78, 0.2, 22.77], [2.39, 2.7, 22.79], [3.31, 4.21, 23.07], [3.84, 1.7, 23.1], [2.01, 2.68, 24.57], [0.4, 0.07, 24.49], [3.74, 3.6, 26.33], [3.31, 0.99, 25.92], [2.31, 2.48, 26.35], [4.76, 9.96, 26.29], [0.81, 1.52, 26.45], [1.38, 4.04, 26.7], [2.56, 1.88, 28.04], [4.31, 6.12, 7.14], [1.52, 7.04, 8.52], [1.11, 9.5, 8.46], [0.03, 5.98, 8.72], [2.39, 8.46, 9.07], [3.43, 9.88, 9.18], [3.85, 7.48, 9.23], [1.85, 8.39, 10.71], [0.47, 5.88, 10.57], [3.83, 9.3, 12.01], [3.35, 6.81, 12.01], [2.4, 8.29, 12.41], [0.01, 5.79, 12.33], [0.96, 7.27, 12.73], [1.44, 9.77, 12.73], [4.31, 5.69, 14.11], [2.88, 8.19, 14.11], [1.44, 6.61, 15.49], [0.96, 9.11, 15.49], [4.8, 5.59, 15.84], [2.4, 8.09, 15.84], [3.35, 9.57, 16.19], [3.84, 7.07, 16.19], [1.91, 7.99, 17.57], [0.48, 5.49, 17.57], [3.84, 8.91, 18.95], [3.35, 6.41, 18.95], [2.4, 7.89, 19.3], [4.8, 5.39, 19.3], [0.96, 6.87, 19.64], [1.44, 9.37, 19.64], [4.31, 5.29, 21.02], [2.88, 7.79, 21.02], [1.44, 6.19, 22.44], [0.93, 8.71, 22.37], [4.78, 5.19, 22.81], [2.39, 7.7, 22.72], [3.32, 9.19, 23.06], [3.84, 6.7, 23.1], [1.92, 7.65, 24.42], [0.34, 5.0, 24.57], [3.87, 8.46, 25.88], [3.27, 6.04, 25.91], [2.36, 7.56, 26.13], [4.75, 5.12, 26.41], [0.9, 6.63, 26.33], [1.52, 9.09, 26.4], [2.51, 7.55, 27.95], [2.26, 7.79, 46.62], [1.69, 9.46, 45.62], [0.6, 7.79, 44.75], [3.08, 9.46, 44.16], [4.01, 7.79, 43.27], [0.13, 9.46, 42.36], [2.52, 7.79, 41.87], [1.62, 9.45, 40.96], [0.72, 7.79, 40.05], [3.12, 9.46, 39.57], [4.02, 7.79, 38.66], [0.12, 9.45, 37.74], [2.52, 7.78, 37.26], [1.62, 9.45, 36.35], [0.72, 7.79, 35.43], [3.12, 9.46, 34.96], [4.02, 7.79, 34.04], [0.12, 9.43, 33.1], [2.51, 7.81, 32.61], [1.62, 9.45, 31.69], [0.75, 7.78, 30.63], [3.09, 9.45, 30.24], [4.01, 7.78, 29.3], [4.51, 9.59, 28.15], [2.26, 1.13, 46.62], [1.69, 2.79, 45.62], [0.6, 1.13, 44.75], [3.08, 2.79, 44.16], [4.01, 1.13, 43.27], [0.13, 2.79, 42.36], [2.52, 1.13, 41.87], [1.62, 2.79, 40.96], [0.72, 1.13, 40.05], [3.12, 2.8, 39.57], [4.02, 1.12, 38.66], [0.12, 2.79, 37.74], [2.52, 1.12, 37.26], [1.62, 2.79, 36.35], [0.72, 1.13, 35.43], [3.12, 2.8, 34.96], [4.02, 1.12, 34.04], [0.11, 2.79, 33.13], [2.52, 1.1, 32.65], [1.59, 2.77, 31.77], [0.7, 1.08, 30.83], [3.06, 2.79, 30.44], [4.03, 1.18, 29.4], [0.13, 2.82, 28.72], [2.26, 4.46, 46.62], [1.69, 6.12, 45.62], [0.6, 4.46, 44.75], [3.08, 6.12, 44.16], [4.01, 4.46, 43.27], [0.13, 6.12, 42.36], [2.52, 4.46, 41.87], [1.62, 6.12, 40.96], [0.72, 4.46, 40.05], [3.12, 6.13, 39.57], [4.02, 4.46, 38.66], [0.12, 6.12, 37.74], [2.52, 4.45, 37.26], [1.62, 6.12, 36.35], [0.72, 4.46, 35.43], [3.12, 6.13, 34.96], [4.02, 4.46, 34.04], [0.12, 6.15, 33.11], [2.54, 4.47, 32.66], [1.65, 6.14, 31.74], [0.75, 4.5, 30.91], [3.13, 6.13, 30.31], [4.06, 4.38, 29.58], [4.51, 5.74, 28.2]], "relaxed_positions_A": [[4.31, 1.12, 7.14], [1.52, 2.05, 8.52], [1.11, 4.5, 8.46], [0.03, 0.99, 8.72], [2.39, 3.46, 9.07], [3.43, 4.88, 9.18], [3.85, 2.48, 9.23], [1.85, 3.39, 10.71], [0.47, 0.88, 10.57], [3.83, 4.3, 12.01], [3.35, 1.81, 12.01], [2.4, 3.29, 12.41], [0.01, 0.79, 12.33], [0.96, 2.27, 12.73], [1.44, 4.77, 12.73], [4.31, 0.69, 14.11], [2.88, 3.19, 14.11], [1.44, 1.61, 15.49], [0.96, 4.11, 15.49], [4.8, 0.59, 15.84], [2.4, 3.09, 15.84], [3.35, 4.57, 16.19], [3.84, 2.07, 16.19], [1.91, 2.99, 17.57], [0.48, 0.49, 17.57], [3.84, 3.91, 18.95], [3.35, 1.41, 18.95], [2.4, 2.89, 19.3], [4.8, 0.4, 19.3], [0.96, 1.88, 19.64], [1.44, 4.38, 19.64], [4.31, 0.3, 21.02], [2.88, 2.8, 21.02], [1.44, 1.23, 22.45], [0.94, 3.7, 22.45], [4.78, 0.2, 22.76], [2.39, 2.7, 22.78], [3.31, 4.2, 23.08], [3.84, 1.7, 23.11], [2.02, 2.67, 24.57], [0.39, 0.07, 24.48], [3.76, 3.6, 26.36], [3.31, 0.99, 25.91], [2.32, 2.48, 26.33], [4.77, 9.96, 26.27], [0.82, 1.52, 26.47], [1.37, 4.03, 26.71], [2.56, 1.88, 28.03], [4.31, 6.12, 7.14], [1.52, 7.04, 8.52], [1.11, 9.5, 8.46], [0.03, 5.98, 8.72], [2.39, 8.46, 9.07], [3.43, 9.88, 9.18], [3.85, 7.48, 9.23], [1.85, 8.39, 10.71], [0.47, 5.88, 10.57], [3.83, 9.3, 12.01], [3.35, 6.81, 12.01], [2.4, 8.29, 12.41], [0.01, 5.79, 12.33], [0.96, 7.27, 12.73], [1.44, 9.77, 12.73], [4.31, 5.69, 14.11], [2.88, 8.19, 14.11], [1.44, 6.61, 15.49], [0.96, 9.11, 15.49], [4.8, 5.59, 15.84], [2.4, 8.09, 15.84], [3.35, 9.57, 16.19], [3.84, 7.07, 16.19], [1.91, 7.99, 17.57], [0.48, 5.49, 17.57], [3.84, 8.91, 18.95], [3.35, 6.41, 18.95], [2.4, 7.89, 19.3], [4.8, 5.39, 19.3], [0.96, 6.87, 19.64], [1.44, 9.37, 19.64], [4.31, 5.29, 21.02], [2.88, 7.79, 21.02], [1.43, 6.2, 22.44], [0.94, 8.71, 22.37], [4.77, 5.19, 22.79], [2.39, 7.7, 22.72], [3.33, 9.19, 23.06], [3.84, 6.69, 23.11], [1.92, 7.65, 24.41], [0.34, 5.01, 24.57], [3.87, 8.46, 25.88], [3.27, 6.04, 25.92], [2.36, 7.56, 26.11], [4.76, 5.13, 26.39], [0.9, 6.64, 26.33], [1.52, 9.09, 26.4], [2.51, 7.55, 27.95], [2.25, 7.79, 46.59], [1.68, 9.46, 45.58], [0.59, 7.79, 44.71], [3.07, 9.46, 44.12], [4.0, 7.79, 43.23], [0.12, 9.46, 42.33], [2.51, 7.79, 41.84], [1.61, 9.45, 40.93], [0.71, 7.79, 40.01], [3.11, 9.46, 39.54], [4.01, 7.79, 38.62], [0.11, 9.45, 37.71], [2.51, 7.78, 37.23], [1.61, 9.45, 36.31], [0.71, 7.79, 35.4], [3.11, 9.46, 34.92], [4.01, 7.79, 34.0], [0.11, 9.43, 33.08], [2.5, 7.8, 32.59], [1.62, 9.45, 31.67], [0.74, 7.77, 30.62], [3.09, 9.45, 30.23], [4.01, 7.78, 29.27], [4.51, 9.58, 28.14], [2.25, 1.13, 46.59], [1.68, 2.79, 45.58], [0.59, 1.13, 44.71], [3.07, 2.79, 44.12], [4.0, 1.13, 43.23], [0.12, 2.79, 42.33], [2.51, 1.13, 41.84], [1.61, 2.79, 40.93], [0.71, 1.13, 40.01], [3.11, 2.8, 39.54], [4.01, 1.12, 38.62], [0.11, 2.79, 37.71], [2.51, 1.12, 37.23], [1.61, 2.79, 36.31], [0.71, 1.13, 35.4], [3.11, 2.8, 34.92], [4.01, 1.12, 34.0], [0.11, 2.79, 33.11], [2.51, 1.1, 32.63], [1.58, 2.77, 31.74], [0.68, 1.06, 30.81], [3.05, 2.8, 30.42], [4.02, 1.18, 29.37], [0.15, 2.82, 28.73], [2.25, 4.46, 46.59], [1.68, 6.12, 45.58], [0.59, 4.46, 44.71], [3.07, 6.12, 44.12], [4.0, 4.46, 43.23], [0.12, 6.12, 42.33], [2.51, 4.46, 41.84], [1.61, 6.12, 40.93], [0.71, 4.46, 40.01], [3.11, 6.13, 39.54], [4.01, 4.46, 38.62], [0.11, 6.12, 37.71], [2.51, 4.45, 37.23], [1.61, 6.12, 36.31], [0.71, 4.46, 35.4], [3.11, 6.13, 34.92], [4.01, 4.46, 34.0], [0.12, 6.15, 33.09], [2.52, 4.47, 32.63], [1.64, 6.14, 31.72], [0.73, 4.5, 30.9], [3.13, 6.13, 30.3], [4.06, 4.38, 29.55], [4.53, 5.76, 28.19]], "largest_force_eV_per_A": 0.196}, "run_times": ["structure search with the learned potential PET-MAD and D3 (168 atoms): 697 s on 16 vCPUs (AMD EPYC).", "r²SCAN+rVV10 potentials and edges of a bulk crystal in our DFT code, 2 runs (6 to 8 atoms): 6 to 9 s each on 16 vCPUs (AMD EPYC, Intel Xeon).", "HSE06 band edges of a bulk crystal in our DFT code, 2 runs (6 to 8 atoms): 5 to 10 s each on 16 vCPUs (AMD EPYC, Intel Xeon).", "r²SCAN+rVV10 relaxation of a slab in our DFT code, 3 runs (72 to 168 atoms): 60 to 442 s each on 16 vCPUs (AMD EPYC).", "r²SCAN+rVV10 single point of a slab in our DFT code, 3 runs (72 to 168 atoms): 33 to 283 s each on 16 vCPUs (AMD EPYC, Intel Xeon)."]}